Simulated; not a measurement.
{"formula": "Y3Mg4Cu4", "space_group": "Immm", "property": "plasma frequency and Fermi velocity", "method": {"name": "r²SCAN", "program": "The DFT code and BoltzTraP2 26.3.1", "known_error": "In our tests on 28 metals, its plasma frequencies missed the measured ones by 13% in the median and were mostly too high, most of all in the magnets Fe and FeSn, at 1.7 and 2.6 times the measured."}, "notes": ["BoltzTraP2 interpolated the bands from 2980 irreducible k-points. The sums over the Fermi surface are at 300 K, without spin–orbit coupling. The plasma frequency is Drude's, unscreened. All electrons are taken to have one mean free path λ, which isn't calculated. Correlations that make electrons heavier are left out."], "structure": {"cell": {"a": 3.771, "b": 8.02, "c": 15.034}, "sites": [["Y", "2a", 0, 0, 0], ["Y", "4j", 0.5, 0, 0.3889], ["Mg", "8l", 0, 0.3125, 0.3276], ["Cu", "4h", 0, 0.1944, 0.5], ["Cu", "4i", 0, 0, 0.2428]], "relaxed_in": "r²SCAN", "starting_structure": "a guess, made by putting other elements into a known structure and scaling its cell"}, "values": {"plasma_frequency_eV": 4.14, "rms_fermi_velocity_1e5_m_per_s": 4.44, "resistivity_times_mean_free_path_1e-16_ohm_m2": 14.1, "lowest_plasma_frequency_eV": 3.66, "highest_plasma_frequency_eV": 4.56, "resistivity_times_mean_free_path_along_best_axis_1e-16_ohm_m2": 10.8, "resistivity_times_mean_free_path_along_worst_axis_1e-16_ohm_m2": 19.9}, "ground_state": {"method": "r²SCAN", "program": "dft", "energy_above_hull_meV_per_atom": 57, "magnetic_order": "none"}, "notes_on_the_results": {"notes": ["The plasma frequency is 4.56 eV along a, 4.14 along b and 3.66 along c, with a root mean square of 4.14. On their own k-mesh, these sums have 0.69 states per eV and atom at the Fermi level.", "The resistivity times λ is 10.8 × 10⁻¹⁶ Ω m² along a, 14.2 along b and 19.9 along c, with a harmonic mean of 14.1."]}, "run_times": {"this_property": ["r²SCAN single point with band energies, 11 runs (11 atoms, 225 k-points): from 9 s (bands at 181 k-points) to 35 s (bands at 1,151 k-points) on 16 vCPUs (AMD EPYC), summing to 4.4 min.", "BoltzTraP2, band interpolation and Boltzmann transport, 5 runs (11 atoms, 8 bands): from 5 s (77 irreducible k-points) to 59 s (2,980 irreducible k-points) on 4 vCPUs (AMD EPYC), summing to 87 s.", "Together these used 76 vCPU-minutes."]}}